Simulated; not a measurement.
{"material": "Pm-3m BaNbO₃(100) on I4/m Ga₂Te₅(121)", "family": "metals on semiconductors and insulators", "design": {"substrate": "Ga2Te5", "film": "BaNbO3", "fit": 1}, "method": "One abrupt interface between two stoichiometric slabs in vacuum, at 0 K, with the film strained to the substrate. Indices are on the axes of each space group's standard setting. Each crystal was relaxed beforehand in r²SCAN+rVV10 in VASP. The learned potential PET-MAD ranked its faces and endings, and with D3 chose the arrangement, and but for magnetic metals and some other magnets set the film's thinning and inner displacements and each slab's far face, which DFT holds as they are. r²SCAN+rVV10 in our DFT code (PAW, 480 eV, dipole correction) relaxed up to 6 Å on each side of the interface, and the same atoms of each slab alone, for up to three pairs of endings. The values are those of the pair with the highest work of separation less the cost of its two cuts, which is the potential's less what the bare slabs gain in DFT. Band edges are those of the unstrained bulk crystals in HSE06, plus any spin–orbit shift from r²SCAN in VASP, lined up by the atoms' potentials in each slab's middle, and followed to the interface along any field there.", "check_against_measurements": {"summary": "The barriers were compared with published measurements on 249 pairs, whatever face was measured and with a pair's two barriers related by its measured gap, and were 0.45 eV off for electrons and 0.53 for holes (root mean square), with the largest misses on wide gaps. Their differences between two substrates under one metal beat predicting none, though for electrons only narrowly without the gaps of over 5 eV, but those between two metals on one substrate didn't: they were 0.44 eV off against 0.38, though 70% of those measured at 0.2 eV or more had the right sign. The works were compared with those of 62 pairs, mostly from liquid drops on ceramics or glass and then raised by 28% (the median by which the solid metals' calculated surface energies exceed their liquids' measured surface tensions), and were 0.76 J/m² too high on average, most of all on nitrides, SiC and diamond, and their differences were worse than predicting none (1.04 against 0.54 J/m²). The dipole is unchecked. Where two metals' barriers were calculated to differ by 0.65 eV or more, the measured difference was typically a third of that, so a ranking of metals is the calculation's, and may not hold in real contacts. The 25 electron barriers that were calculated at 0.6 eV or less, with 1.5 eV or more for holes, were 0.5 eV too low on average. About a fifth of the library was added after this comparison: most of its magnets, ordered alloys and semimetals, every crystal of over 24 atoms, and those with Pr, Nd or a noble gas. Eleven electron barriers with those metals, seven of them Cr's, were then 0.77 eV off, or 0.43 without Cr on BN, which was 2.2 eV too low. Three more were stopped unfinished.", "properties": {"electron barrier": {"bar": "missed, with an error in a change of substrate of 0.63 eV, against a bar of 0.40 and 1.31 for predicting no change", "least_change_taken_as_resolved": "0.65 eV"}, "hole barrier": {"bar": "missed, with an error in a change of substrate of 0.80 eV, against a bar of 0.40 and 1.71 for predicting no change", "least_change_taken_as_resolved": "0.8 eV"}}, "failed": {"a barrier's change between two metals on one substrate": "an error of 0.44 eV, against a bar of 0.40 and 0.38 for predicting no change", "work of separation": "an error in a change of 1.04 J/m², against a bar of 0.45 and 0.54 for predicting no change"}}, "known_limit": "Against measurements of liquid metals on crystals with a gap, this method's works of separation did worse than predicting no change. They are those of ideal, clean faces, and can be many times the measured ones, above all on diamond, SiC and nitrides.", "warnings": ["BaNbO₃ is taken to have no magnetic order, and so has no spin here, whether or not r²SCAN would give it a moment.", "Nothing tests how far the two crystals would react in time, or whether this interface could be grown. Other faces, endings or oxygen contents can give very different values."], "caution": "Some of these results are doubtful; see the notes after them.", "substrate": {"formula": "Ga2Te5", "space_group": "I4/m", "lattice_lengths_A": [8.016, 8.016, 6.861], "face": "(121)", "cells_in_the_ending": 1, "outer_planes_before_relaxing": "Ga, Te at 0.3 Å, Te₃ at 0.8 Å, Te at 1.3 Å", "on_the_relaxed_bare_face": "each element's outermost atom lies at a depth of 0.0 Å for Te and 0.7 Å for Ga", "hse06_gap_eV": 1.5, "r2scan_rvv10_gap_without_spin_orbit_coupling_eV": 1.18, "spin_orbit_coupling_included": true, "bare_ionisation_energy_eV": 5.74, "bare_electron_affinity_eV": 4.24}, "film": {"formula": "BaNbO3", "space_group": "Pm-3m", "lattice_lengths_A": [4.087, 4.087, 4.087], "face": "(100)", "cells_in_the_ending": 1, "outer_planes_before_relaxing": "BaO, NbO₂ at 2.0 Å", "on_the_relaxed_bare_face": "each element's outermost atom lies at a depth of 0.0 Å for O, 0.1 Å for Ba and 1.9 Å for Nb", "note": "The lattice lengths are the unstrained crystal's, and the bare levels the strained film's.", "bare_work_function_eV": 2.16}, "fit": "8 cells of BaNbO₃(100) on 2 of Ga₂Te₅(121), with [01-1] along [11-3], in 138.8 Å² and 218 atoms; the film is strained by +2.5% and +1.3% in the plane and −0.9% along its normal", "values": {"electron_barrier_eV": 0.1, "hole_barrier_eV": 1.39, "work_of_separation_J_per_m2": 1.2, "shortest_distance_across_A": 3.41, "interface_dipole_eV": -2.18}, "standard_errors": {"electron_barrier_eV": 0.2, "hole_barrier_eV": 0.2, "interface_dipole_eV": 0.2}, "definitions": {"electron_barrier_eV": "The substrate's conduction edge less the Fermi level.", "hole_barrier_eV": "The Fermi level less the substrate's valence edge.", "work_of_separation_J_per_m2": "The energy to part the interface into two relaxed slabs, with the film still strained.", "shortest_distance_across_A": "The shortest distance between an atom of the substrate and one of the film.", "interface_dipole_eV": "How far joining raises the film's levels against the substrate's, from where a common vacuum level puts them.", "standard_errors": "Rough allowances for tied endings, a field in a slab, charge in r²SCAN's bands or a semimetal's gap on the k-mesh. They aren't statistical, and leave out the method's own error."}, "search": ["the learned potential PET-MAD, with D3's dispersion, relaxed 32 placings of 2 pairs of endings, and has a work of separation of 1.29 J/m² for this one", "Ga₂Te₅ ends, before relaxing and in one cell of its face, in Ga, Te at 0.3 Å, Te₃ at 0.8 Å, Te at 1.3 Å", "BaNbO₃ ends, before relaxing and in one cell of its face, in BaO, NbO₂ at 2.0 Å"], "other_endings": ["in the same DFT with BaNbO₃ ending in NbO₂, BaO at 2.0 Å, which ranks 0.19 J/m² behind: electron barrier 0.79 eV, hole barrier 0.70 eV, dipole −2.52 eV and work of separation 1.02 J/m², with a bare work function of 2.51 eV for BaNbO₃ and O–Ga nearest across (its joined cell's furthest atom, of Te, moved 1.56 Å; less sure, for a rearranged joined cell)"], "bonding": "shortest distance across 3.41 Å (O–Te, the film's atom first); contacts within 1.17 times their covalent radii and 0.7 Å of both atoms' shortest: Ba–Te 11.5 per nm² at 3.43–4.09 Å", "structure": {"cell_A": [[-5.329, 10.472, 0.0], [-7.922, -10.472, 0.0], [0.0, 0.0, 48.0]], "symbols": "Ga Te Te Te Te Te Ga Ga Te Te Te Te Te Ga Ga Te Te Te Te Te Ga Ga Te Te Te Te Te Ga Ga Te Te Te Te Te Ga Ga Te Te Te Te Te Ga Ga Te Te Te Te Te Ga Ga Te Te Te Te Te Ga Ga Te Te Te Te Te Ga Ga Te Te Te Te Te Ga Ga Te Te Te Te Te Ga Ga Te Te Te Te Te Ga Ga Te Te Te Te Te Ga Ga Te Te Te Te Te Ga Nb O O Ba O Nb O O Ba O Nb O O Ba O Nb O O Ba O Nb O O Ba O Nb O O Ba O Nb O O Ba O Nb O O Ba O Nb O O Ba O Nb O O Ba O Nb O O Ba O Nb O O Ba O Nb O O Ba O Nb O O Ba O Nb O O Ba O Nb O O Ba O Nb O O Ba O Nb O O Ba O Nb O O Ba O Nb O O Ba O Nb O O Ba O Nb O O Ba O Nb O O Ba O Nb O O Ba O", "substrate_atoms": 98, "positions_from_the_learned_potential_A": [[-8.05, -5.01, 8.17], [-10.44, -4.46, 7.46], [-3.81, 0.03, 7.88], [-0.94, 1.81, 8.21], [-5.25, 3.42, 8.02], [-5.69, 7.82, 8.55], [-9.64, -2.3, 8.7], [-4.53, 0.23, 10.36], [-0.58, 0.56, 10.68], [-8.65, -5.49, 11.11], [-4.85, 6.8, 11.27], [-10.28, -2.06, 11.32], [-3.79, 2.4, 11.7], [-7.68, -7.74, 12.02], [-9.46, -5.27, 13.61], [-4.15, 5.51, 13.91], [-12.2, -0.51, 14.28], [-3.07, 1.2, 14.4], [-8.5, -7.56, 14.53], [-8.62, -3.11, 14.9], [-11.23, -2.8, 15.2], [-13.01, -0.33, 16.79], [-9.0, -0.02, 17.09], [-2.5, 4.42, 17.45], [-7.92, -4.34, 17.58], [-4.13, 7.85, 17.71], [-5.55, 1.82, 18.07], [-1.54, 2.13, 18.38], [-3.31, 4.6, 19.97], [-5.92, 4.91, 20.27], [-7.35, -1.11, 20.63], [-4.85, 0.6, 20.76], [-2.35, 2.32, 20.89], [-10.4, -3.71, 21.25], [-5.09, 7.07, 21.55], [-8.13, -0.69, 23.13], [-10.73, -0.5, 23.56], [-4.35, 3.89, 23.87], [-9.84, -4.9, 23.77], [-7.31, -3.06, 24.01], [-8.51, -8.97, 24.21], [-3.11, 1.67, 24.66], [-4.75, 4.12, 26.5], [-8.55, -5.97, 27.06], [-8.86, -1.46, 27.33], [-6.37, 0.06, 27.48], [-3.77, 1.81, 27.28], [-3.75, 6.42, 27.4], [-7.51, -3.56, 26.77], [-6.76, 5.46, 8.17], [-3.81, -4.46, 7.46], [-10.44, 0.03, 7.88], [-7.57, 1.81, 8.21], [-6.55, -7.05, 8.02], [-6.99, -2.65, 8.55], [-3.02, -2.3, 8.7], [-11.16, 0.23, 10.36], [-7.21, 0.56, 10.68], [-7.35, 4.99, 11.11], [-6.14, -3.67, 11.27], [-3.65, -2.06, 11.32], [-10.42, 2.4, 11.7], [-6.39, 2.73, 12.02], [-8.16, 5.2, 13.61], [-5.44, -4.96, 13.91], [-5.57, -0.51, 14.28], [-9.7, 1.2, 14.4], [-7.2, 2.92, 14.53], [-7.33, 7.36, 14.9], [-4.61, -2.8, 15.2], [-6.39, -0.33, 16.79], [-2.37, -0.02, 17.09], [-9.12, 4.42, 17.45], [-6.63, 6.14, 17.58], [-5.42, -2.62, 17.71], [-6.85, -8.65, 18.07], [-8.16, 2.13, 18.38], [-4.61, -5.87, 19.97], [-7.22, -5.56, 20.27], [-6.05, 9.36, 20.63], [-11.47, 0.6, 20.76], [-8.98, 2.32, 20.89], [-3.77, -3.71, 21.25], [-6.39, -3.4, 21.55], [-1.49, -0.67, 23.14], [-4.09, -0.51, 23.55], [-5.64, -6.58, 23.91], [-8.54, 5.55, 23.75], [-5.98, 7.43, 24.02], [-7.22, 1.48, 24.2], [-9.74, 1.66, 24.69], [-5.97, -6.29, 26.56], [-7.33, 4.5, 26.86], [-2.12, -1.39, 27.34], [-12.87, 0.03, 27.46], [-10.26, 1.88, 27.34], [-4.98, -3.93, 27.26], [-6.24, 6.89, 26.72], [-11.0, -0.58, 40.48], [-10.34, 1.38, 40.54], [-9.01, -1.24, 40.53], [-8.35, 0.72, 38.63], [-10.99, -0.59, 38.56], [-10.99, -0.59, 36.53], [-10.33, 1.38, 36.53], [-9.0, -1.24, 36.53], [-8.34, 0.73, 34.48], [-11.0, -0.59, 34.51], [-10.99, -0.57, 32.41], [-10.34, 1.38, 32.5], [-8.98, -1.24, 32.52], [-8.35, 0.72, 30.2], [-10.87, -0.67, 30.55], [-1.73, 0.73, 40.48], [-8.99, -7.79, 40.54], [-12.98, 0.07, 40.53], [-7.0, -8.44, 38.63], [-1.72, 0.72, 38.56], [-1.72, 0.72, 36.53], [-8.98, -7.78, 36.53], [-12.98, 0.07, 36.53], [-7.0, -8.45, 34.48], [-1.71, 0.72, 34.51], [-1.73, 0.73, 32.4], [-8.98, -7.77, 32.53], [-12.98, 0.07, 32.42], [-7.11, -8.39, 30.17], [-1.8, 0.87, 30.54], [-8.33, -5.81, 40.48], [-7.67, -3.86, 40.54], [-6.34, -6.48, 40.53], [-5.69, -4.51, 38.63], [-8.33, -5.82, 38.56], [-8.33, -5.82, 36.53], [-7.67, -3.86, 36.53], [-6.34, -6.48, 36.53], [-5.67, -4.51, 34.51], [-8.34, -5.83, 34.53], [-8.34, -5.83, 32.46], [-7.67, -3.87, 32.57], [-6.35, -6.48, 32.53], [-5.7, -4.54, 30.51], [-8.32, -5.81, 30.58], [-4.39, 5.97, 40.48], [-11.65, -2.55, 40.54], [-10.32, -5.17, 40.53], [-9.67, -3.2, 38.63], [-4.38, 5.96, 38.56], [-4.38, 5.96, 36.53], [-11.65, -2.55, 36.53], [-10.32, -5.17, 36.53], [-9.65, -3.19, 34.49], [-4.37, 5.98, 34.54], [-4.39, 5.95, 32.47], [-11.65, -2.57, 32.48], [-10.33, -5.17, 32.5], [-9.57, -3.18, 30.29], [-4.54, 5.83, 30.61], [-3.04, -3.2, 40.48], [-2.38, -1.24, 40.54], [-6.38, 6.61, 40.53], [-5.72, 8.58, 38.63], [-3.03, -3.21, 38.56], [-3.03, -3.2, 36.53], [-2.38, -1.24, 36.53], [-6.37, 6.61, 36.53], [-5.72, 8.59, 34.48], [-3.04, -3.19, 34.53], [-3.02, -3.19, 32.43], [-2.36, -1.23, 32.47], [-6.38, 6.61, 32.56], [-5.57, 8.53, 30.25], [-3.01, -3.26, 30.57], [-5.7, 2.04, 40.48], [-5.05, 3.99, 40.54], [-3.71, 1.38, 40.53], [-3.06, 3.34, 38.63], [-5.7, 2.03, 38.56], [-5.7, 2.03, 36.53], [-5.04, 4.0, 36.53], [-3.71, 1.38, 36.53], [-3.06, 3.32, 34.49], [-5.72, 2.0, 34.53], [-5.68, 2.03, 32.41], [-5.04, 3.99, 32.63], [-3.73, 1.38, 32.52], [-3.05, 3.46, 30.23], [-5.67, 2.25, 30.56], [-9.68, 3.35, 40.48], [-9.02, 5.3, 40.54], [-7.69, 2.69, 40.53], [-7.04, 4.65, 38.63], [-9.68, 3.34, 38.56], [-9.68, 3.34, 36.53], [-9.02, 5.3, 36.53], [-7.69, 2.69, 36.53], [-7.04, 4.64, 34.49], [-9.68, 3.33, 34.52], [-9.69, 3.32, 32.43], [-9.02, 5.3, 32.53], [-7.7, 2.69, 32.48], [-7.05, 4.67, 30.38], [-9.71, 3.4, 30.55], [-7.02, -1.89, 40.48], [-6.36, 0.07, 40.54], [-5.03, -2.55, 40.53], [-4.37, -0.59, 38.63], [-7.01, -1.9, 38.56], [-7.01, -1.89, 36.53], [-6.36, 0.07, 36.53], [-5.02, -2.55, 36.53], [-4.36, -0.58, 34.48], [-6.99, -1.88, 34.52], [-7.01, -1.87, 32.43], [-6.35, 0.07, 32.42], [-5.01, -2.55, 32.5], [-4.26, -0.66, 30.13], [-7.04, -2.07, 30.57]], "relaxed_positions_A": [[-8.05, -5.01, 8.17], [-10.44, -4.46, 7.46], [-3.81, 0.03, 7.88], [-0.94, 1.81, 8.21], [-5.25, 3.42, 8.02], [-5.69, 7.82, 8.55], [-9.64, -2.3, 8.7], [-4.53, 0.23, 10.36], [-0.58, 0.56, 10.68], [-8.65, -5.49, 11.11], [-4.85, 6.8, 11.27], [-10.28, -2.06, 11.32], [-3.79, 2.4, 11.7], [-7.68, -7.74, 12.02], [-9.46, -5.27, 13.61], [-4.15, 5.51, 13.91], [-12.2, -0.51, 14.28], [-3.07, 1.2, 14.4], [-8.5, -7.56, 14.53], [-8.62, -3.11, 14.9], [-11.23, -2.8, 15.2], [-13.01, -0.33, 16.79], [-9.0, -0.02, 17.09], [-2.5, 4.42, 17.45], [-7.92, -4.34, 17.58], [-4.13, 7.85, 17.71], [-5.55, 1.82, 18.07], [-1.54, 2.13, 18.38], [-3.31, 4.6, 19.97], [-5.92, 4.91, 20.27], [-7.35, -1.11, 20.63], [-4.85, 0.6, 20.76], [-2.35, 2.32, 20.89], [-10.4, -3.71, 21.25], [-5.09, 7.07, 21.55], [-8.14, -0.68, 23.14], [-10.74, -0.52, 23.54], [-4.28, 3.89, 23.86], [-9.79, -4.92, 23.79], [-7.29, -3.06, 24.0], [-8.52, -8.97, 24.17], [-3.1, 1.65, 24.72], [-4.74, 4.14, 26.49], [-8.61, -5.99, 26.81], [-8.84, -1.46, 27.33], [-6.38, 0.0, 27.51], [-3.78, 1.85, 27.31], [-3.79, 6.45, 27.36], [-7.56, -3.59, 26.76], [-6.76, 5.46, 8.17], [-3.81, -4.46, 7.46], [-10.44, 0.03, 7.88], [-7.57, 1.81, 8.21], [-6.55, -7.05, 8.02], [-6.99, -2.65, 8.55], [-3.02, -2.3, 8.7], [-11.16, 0.23, 10.36], [-7.21, 0.56, 10.68], [-7.35, 4.99, 11.11], [-6.14, -3.67, 11.27], [-3.65, -2.06, 11.32], [-10.42, 2.4, 11.7], [-6.39, 2.73, 12.02], [-8.16, 5.2, 13.61], [-5.44, -4.96, 13.91], [-5.57, -0.51, 14.28], [-9.7, 1.2, 14.4], [-7.2, 2.92, 14.53], [-7.33, 7.36, 14.9], [-4.61, -2.8, 15.2], [-6.39, -0.33, 16.79], [-2.37, -0.02, 17.09], [-9.12, 4.42, 17.45], [-6.63, 6.14, 17.58], [-5.42, -2.62, 17.71], [-6.85, -8.65, 18.07], [-8.16, 2.13, 18.38], [-4.61, -5.87, 19.97], [-7.22, -5.56, 20.27], [-6.05, 9.36, 20.63], [-11.47, 0.6, 20.76], [-8.98, 2.32, 20.89], [-3.77, -3.71, 21.25], [-6.39, -3.4, 21.55], [-1.5, -0.68, 23.14], [-4.1, -0.5, 23.54], [-5.58, -6.6, 23.84], [-8.52, 5.54, 23.76], [-5.99, 7.42, 24.0], [-7.23, 1.49, 24.16], [-9.74, 1.63, 24.73], [-5.99, -6.3, 26.47], [-7.34, 4.49, 26.79], [-2.12, -1.38, 27.35], [-12.9, -0.03, 27.51], [-10.26, 1.93, 27.35], [-5.05, -3.95, 27.25], [-6.28, 6.89, 26.76], [-11.0, -0.59, 40.51], [-10.34, 1.36, 40.57], [-9.01, -1.26, 40.56], [-8.35, 0.71, 38.66], [-10.99, -0.6, 38.59], [-10.99, -0.6, 36.56], [-10.34, 1.36, 36.56], [-9.01, -1.26, 36.56], [-8.34, 0.71, 34.52], [-11.0, -0.6, 34.52], [-10.98, -0.59, 32.45], [-10.34, 1.37, 32.52], [-8.98, -1.26, 32.54], [-8.33, 0.71, 30.29], [-10.87, -0.63, 30.59], [-1.73, 0.71, 40.51], [-8.99, -7.8, 40.57], [-12.99, 0.05, 40.56], [-7.0, -8.45, 38.66], [-1.72, 0.71, 38.59], [-1.72, 0.71, 36.56], [-8.99, -7.8, 36.56], [-12.98, 0.05, 36.56], [-7.0, -8.46, 34.52], [-1.72, 0.7, 34.52], [-1.73, 0.71, 32.45], [-8.99, -7.79, 32.53], [-12.98, 0.06, 32.45], [-7.06, -8.48, 30.33], [-1.79, 0.8, 30.58], [-8.34, -5.83, 40.51], [-7.68, -3.88, 40.57], [-6.34, -6.49, 40.56], [-5.69, -4.53, 38.66], [-8.33, -5.84, 38.59], [-8.33, -5.84, 36.56], [-7.67, -3.87, 36.56], [-6.34, -6.49, 36.56], [-5.68, -4.53, 34.54], [-8.34, -5.85, 34.53], [-8.33, -5.84, 32.48], [-7.68, -3.89, 32.58], [-6.35, -6.49, 32.54], [-5.69, -4.55, 30.56], [-8.33, -5.83, 30.6], [-4.39, 5.95, 40.51], [-11.66, -2.57, 40.57], [-10.32, -5.18, 40.56], [-9.67, -3.22, 38.66], [-4.39, 5.94, 38.59], [-4.39, 5.94, 36.56], [-11.65, -2.56, 36.56], [-10.32, -5.18, 36.56], [-9.65, -3.21, 34.53], [-4.38, 5.96, 34.54], [-4.39, 5.94, 32.49], [-11.64, -2.58, 32.5], [-10.33, -5.18, 32.51], [-9.61, -3.19, 30.39], [-4.51, 5.83, 30.63], [-3.04, -3.21, 40.51], [-2.38, -1.26, 40.57], [-6.38, 6.6, 40.56], [-5.72, 8.56, 38.66], [-3.04, -3.22, 38.59], [-3.04, -3.22, 36.56], [-2.38, -1.26, 36.56], [-6.38, 6.6, 36.56], [-5.71, 8.57, 34.53], [-3.04, -3.2, 34.53], [-3.02, -3.21, 32.47], [-2.36, -1.26, 32.5], [-6.38, 6.6, 32.57], [-5.64, 8.54, 30.35], [-3.02, -3.29, 30.6], [-5.71, 2.02, 40.51], [-5.05, 3.98, 40.57], [-3.71, 1.36, 40.56], [-3.06, 3.33, 38.66], [-5.7, 2.01, 38.59], [-5.7, 2.02, 36.56], [-5.04, 3.98, 36.56], [-3.71, 1.36, 36.56], [-3.06, 3.32, 34.53], [-5.72, 1.99, 34.53], [-5.68, 2.02, 32.45], [-5.03, 3.98, 32.63], [-3.73, 1.37, 32.53], [-3.05, 3.38, 30.39], [-5.67, 2.2, 30.59], [-9.69, 3.33, 40.51], [-9.03, 5.29, 40.57], [-7.69, 2.67, 40.56], [-7.04, 4.63, 38.66], [-9.68, 3.32, 38.59], [-9.68, 3.33, 36.56], [-9.02, 5.29, 36.56], [-7.69, 2.67, 36.56], [-7.04, 4.63, 34.53], [-9.68, 3.32, 34.53], [-9.68, 3.3, 32.47], [-9.02, 5.29, 32.56], [-7.7, 2.67, 32.51], [-7.05, 4.65, 30.43], [-9.68, 3.38, 30.59], [-7.02, -1.9, 40.51], [-6.36, 0.05, 40.57], [-5.03, -2.57, 40.56], [-4.37, -0.6, 38.66], [-7.02, -1.91, 38.59], [-7.01, -1.91, 36.56], [-6.36, 0.05, 36.56], [-5.03, -2.57, 36.56], [-4.36, -0.6, 34.52], [-6.99, -1.89, 34.53], [-7.01, -1.89, 32.46], [-6.35, 0.06, 32.44], [-5.01, -2.56, 32.52], [-4.32, -0.65, 30.28], [-7.04, -2.06, 30.61]], "largest_force_eV_per_A": 0.022}, "notes_on_the_results": {"warnings": ["The Fermi level has reached r²SCAN's own conduction band, whose carriers hold it back, so the barriers are less sure. The edges are read just behind the relaxed atoms.", "The joined cell has rearranged, moving an atom of Ga in Ga₂Te₅ by 1.4 Å, and another search could end elsewhere."]}, "run_times": ["structure search with the learned potential PET-MAD and D3 (218 atoms): 495 s on 16 vCPUs (Intel Xeon).", "r²SCAN+rVV10 potentials and edges of a bulk crystal in our DFT code (7 atoms): 7 s on 16 vCPUs (Intel Xeon).", "HSE06 band edges of a bulk crystal in our DFT code (7 atoms): 8 s on 16 vCPUs (AMD EPYC).", "r²SCAN+rVV10 relaxation of a slab in our DFT code, 2 runs (98 to 218 atoms): 195 to 1,197 s each on 16 vCPUs (AMD EPYC).", "r²SCAN+rVV10 single point of a slab in our DFT code (218 atoms): 1,057 s on 60 vCPUs (Intel Xeon).", "r²SCAN+rVV10 single point of a slab in our DFT code (98 atoms): 276 s on 16 vCPUs (AMD EPYC).", "r²SCAN+rVV10 relaxation of a slab in our DFT code, 3 runs (120 to 218 atoms): 570 to 14,566 s each on 16 vCPUs (AMD EPYC).", "r²SCAN+rVV10 single point of a slab in our DFT code, 2 runs (120 atoms): 408 to 580 s each on 16 vCPUs (AMD EPYC).", "r²SCAN+rVV10 single point of a slab in our DFT code (218 atoms): 10,228 s on 60 vCPUs (Intel Xeon)."]}